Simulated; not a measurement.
{"formula": "Lu2ZnO4", "space_group": "C2/m", "property": "elastic stiffness", "method": {"name": "r²SCAN, from the stresses under strains of about 1% with the atoms relaxed, at 0 K", "program": "dft", "known_error": "In our tests of r²SCAN on semiconductors and insulators without moments, the bulk modulus was typically 6% from the measured one (167 crystals), and the shear modulus 4%, mostly too high (57)."}, "notes": ["The constants are the independent ones, in Voigt's notation, with x along a and y in the plane of a and b.", "The first three moduli are a polycrystal's, as Hill's means of Reuss's and Voigt's bounds, and they give the sound speeds and the Debye temperature. The hydrostatic bulk modulus is a single crystal's, in the limit of zero pressure. The minimum conductivity is Cahill's estimate of what vibrations alone would carry in the same solid fully disordered, at high temperature, and isn't the crystal's.", "An elastically stable crystal can still have unstable vibrations.", "The remaining notes are on the crystal's structure and ground state.", "The gap in r²SCAN is typically 20 to 30% too narrow, by our tests."], "caution": "The crystal's structure or ground state is in some doubt; see the notes after the results.", "structure": {"cell": {"a": 13.191, "b": 3.449, "c": 9.628, "beta": 121.97}, "sites": [["Lu", "4i", 0.1124, 0, 0.4523], ["Lu", "4i", 0.3426, 0, 0.1866], ["Zn", "4i", 0.3508, 0, 0.7909], ["O", "4i", 0.0823, 0, 0.654], ["O", "4i", 0.2536, 0, 0.3692], ["O", "4i", 0.3001, 0, 0.9357], ["O", "4i", 0.4573, 0, 0.721]], "relaxed_in": "r²SCAN", "starting_structure": "a guess, made by putting other elements into a structure that a learned potential had relaxed, and scaling its cell"}, "values": {"bulk_modulus_GPa": 138, "shear_modulus_GPa": 64.0, "young_modulus_GPa": 166, "poisson_ratio": 0.3, "elastically_stable": true, "elastic_constants_GPa": {"C11": 257, "C12": 120, "C13": 88.2, "C22": 209, "C23": 87.8, "C33": 241, "C44": 41.6, "C55": 74.0, "C66": 88.2, "C15": -44.1, "C25": -32.4, "C35": -12.0, "C46": -12.4}, "density_g_per_cm3": 8.57, "hydrostatic_bulk_modulus_GPa": 132, "bulk_modulus_bounds_GPa": [132, 144], "shear_modulus_bounds_GPa": [60.0, 68.1], "universal_anisotropy_index": 0.78, "bulk_over_shear_modulus": 2.15, "young_moduli_along_x_y_z_GPa": [171, 140, 196], "linear_compressibilities_along_x_y_z_per_TPa": [2.19, 2.99, 2.41], "longitudinal_sound_speed_km_per_s": 5.11, "transverse_sound_speed_km_per_s": 2.73, "mean_sound_speed_km_per_s": 3.05, "debye_temperature_K": 384, "minimum_lattice_thermal_conductivity_W_per_m_K": 1.0}, "ground_state": {"method": "r²SCAN", "program": "dft", "energy_above_hull_meV_per_atom": 79, "magnetic_order": "none"}, "notes_on_the_results": {"notes": ["The remaining notes are on the crystal's structure and ground state.", "The crystal's relaxation moved far from the starting structure."]}, "run_times": {"this_property": ["r²SCAN relaxation in a fixed cell for the elastic constants, 9 runs (14 atoms, 108 k-points): from 12 s (4 steps) to 20 s (5 steps) on 16 vCPUs (AMD EPYC), summing to 2.5 min."]}}